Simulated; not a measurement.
{"title": "Ordered monolayers of R–COOH (R = butyl) on bare Re(0001)", "method": "Plane-wave PAW DFT in VASP 6.6.1, at 0 K with no vibrations. rev-vdW-DF2 relaxed the structures, and r²SCAN+rVV10, optB88-vdW and BEEF-vdW are single points on those. The three vdW-DFs use VASP's recommended PAW datasets at 500 eV, and r²SCAN+rVV10 harder ones at 600 eV. The single points have real-space projectors, a dipole correction and on a metal a finer mesh of k-points than the relaxations. Smearing is Gaussian, of 0.15 eV on a metal and otherwise 0.03, and energies are extrapolated to none. At each density, rigid molecules with extended chains were packed from random starts, the learned potential PET-MAD-S with D3 relaxed and varied the best of those, and DFT relaxed the lowest few. The free molecule is the lowest of up to four conformers, with its chain extended. A second search on the potential began from the lowest arrangements of the heads and their protons that it had found with ethyl tails.", "known_errors": "This kind of calculation missed our marks against measured monolayers, each of which was compared at its measured density, or else at the one with the lowest energy per molecule. For 33 layers the change of work function was off by 0.5 to 0.6 eV (69 to 87%, by the functional), mostly too negative, which is about as poor as guessing one value. Only 8 of those were measured from a clean face, and there rev-vdW-DF2 was off by 0.4 eV (56%). The tilts of 22 were off by 23° (109%), mostly too large. The thicknesses of 13 were off by 18%, and the densities of 18 by 19%, both mostly too small. The energies are unchecked. A second, harder search of 55 random layers found a packing over 0.1 eV lower for 3 of them, by up to 0.3 eV (16%). It moved their changes of work function, which depend strongly on the packing, by about 0.14 eV (12%) on average, and by up to 1.6 eV. Finer k-points moved 16 layers' energies by at most 0.02 eV (0.3% on average). The layer is a perfect crystal with at most three molecules in its cell, on a flat face. So small a cell can space the heads unevenly, which overstates a layer's crowding. A real layer has disordered chains, domains and pinholes, and may rebuild the face, as thiolates do on Cu, Ag and Au by binding adatoms. The search started from the stated form of the head, with acidic protons free to move, so another form may be lower. No barrier to forming the layer, or to its falling apart, was calculated. The energies leave out the entropy that a gas loses on binding, and any solvent, so they don't by themselves say which density forms. ", "face": {"name": "bare Re(0001)", "made": "The slab was cut from the bulk crystal, with 4 atomic layers. The lowest 2 are held at the bulk's places. It keeps the lattice constants of r²SCAN+rVV10, and was relaxed again in each layer's own cell."}, "molecule": {"formula": "C₅H₁₀O₂", "smiles": "OC(=O)CCCC", "R": "butyl"}, "equation": "R–COOH → RCOO* + ½ H₂", "notation": "* marks what is on the face, and a negative energy is downhill from the clean face and the gas. A tilt is from the face's normal, and the thickness runs from the clean face's highest atom to each molecule's highest, both other than H, and is averaged over the cell's molecules. The change of work function is that of the vacuum level over the face, against that under the slab.", "layers": [{"molecules_per_nm²": 5.08, "area_per_molecule_Å²": 19.7, "molecules_in_the_cell": 1, "k_points": "10×10", "energy_of_the_equation_per_molecule_eV": {"rev-vdW-DF2": -1.74, "r²SCAN+rVV10": -1.88, "optB88-vdW": -1.95, "BEEF-vdW": -1.39}, "energy_per_area_in_rev-vdW-DF2_eV_per_nm²": -8.8, "change_of_work_function_eV": {"rev-vdW-DF2": -1.88, "r²SCAN+rVV10": -1.95, "optB88-vdW": -1.81, "BEEF-vdW": -1.71}, "work_function_of_the_clean_slab_eV": {"rev-vdW-DF2": 5.26, "r²SCAN+rVV10": 5.16, "optB88-vdW": 5.25, "BEEF-vdW": 5.22}, "tilt_of_each_tail_degrees": [33], "thickness_Å": 7.4, "gauche_bonds_within_the_cell's_tails": 0, "each_molecule's_bonds_to_the_face_Å": ["O–Re 2.13, O–Re 2.14"], "packings_relaxed_with_the_potential": 162, "DFT's_other_packings_above_it_eV_per_molecule": [0.02]}, {"molecules_per_nm²": 4.36, "area_per_molecule_Å²": 22.9, "molecules_in_the_cell": 2, "k_points": "4×9", "energy_of_the_equation_per_molecule_eV": {"rev-vdW-DF2": -1.8, "r²SCAN+rVV10": -1.94, "optB88-vdW": -2.0, "BEEF-vdW": -1.37}, "energy_per_area_in_rev-vdW-DF2_eV_per_nm²": -7.8, "change_of_work_function_eV": {"rev-vdW-DF2": -1.55, "r²SCAN+rVV10": -1.63, "optB88-vdW": -1.49, "BEEF-vdW": -1.42}, "work_function_of_the_clean_slab_eV": {"rev-vdW-DF2": 5.28, "r²SCAN+rVV10": 5.17, "optB88-vdW": 5.26, "BEEF-vdW": 5.23}, "tilt_of_each_tail_degrees": [36, 74], "thickness_Å": 6.2, "gauche_bonds_within_the_cell's_tails": 0, "each_molecule's_bonds_to_the_face_Å": ["O–Re 2.11, O–Re 2.14", "O–Re 2.12, O–Re 2.15"], "packings_relaxed_with_the_potential": 236, "DFT's_other_packings_above_it_eV_per_molecule": [0.05, 0.07]}, {"molecules_per_nm²": 3.81, "area_per_molecule_Å²": 26.2, "molecules_in_the_cell": 1, "k_points": "8×9", "energy_of_the_equation_per_molecule_eV": {"rev-vdW-DF2": -1.73, "r²SCAN+rVV10": -1.91, "optB88-vdW": -1.94, "BEEF-vdW": -1.26}, "energy_per_area_in_rev-vdW-DF2_eV_per_nm²": -6.6, "change_of_work_function_eV": {"rev-vdW-DF2": -1.42, "r²SCAN+rVV10": -1.52, "optB88-vdW": -1.36, "BEEF-vdW": -1.31}, "work_function_of_the_clean_slab_eV": {"rev-vdW-DF2": 5.29, "r²SCAN+rVV10": 5.18, "optB88-vdW": 5.27, "BEEF-vdW": 5.24}, "tilt_of_each_tail_degrees": [74], "thickness_Å": 5.2, "gauche_bonds_within_the_cell's_tails": 0, "each_molecule's_bonds_to_the_face_Å": ["O–Re 2.13, O–Re 2.15"], "packings_relaxed_with_the_potential": 193, "DFT's_other_packings_above_it_eV_per_molecule": [0.07, 0.08, 0.11]}], "between_the_densities": {"molecules_per_nm²_with_the_lowest_energy_per_molecule": {"rev-vdW-DF2": 4.36, "r²SCAN+rVV10": 4.36, "optB88-vdW": 4.36, "BEEF-vdW": 5.08}, "one_density_is_within_0.05_eV_of_the_lowest_in_every_method": true, "energy_of_each_added_molecule_eV": {"from 3.81 to 4.36 per nm²": {"rev-vdW-DF2": -2.2, "r²SCAN+rVV10": -2.1, "optB88-vdW": -2.4, "BEEF-vdW": -2.1}, "from 4.36 to 5.08 per nm²": {"rev-vdW-DF2": -1.4, "r²SCAN+rVV10": -1.5, "optB88-vdW": -1.6, "BEEF-vdW": -1.5}}, "note": "An added molecule's energy is a small difference between two layers, which magnifies their errors several times."}, "structure_of_one_layer": {"molecules_per_nm²": 5.08, "cell_Å": [[-0.0, 4.766, 0.0], [-4.127, -2.383, 0.0], [0.0, 0.0, 36.0]], "atoms_Å": ["Re 0.00 1.59 1.00 held", "Re -2.75 -1.59 3.23 held", "Re -0.00 1.58 5.52", "Re -2.75 3.18 7.70", "Re -2.75 1.59 1.00 held", "Re -1.38 0.79 3.23 held", "Re -2.75 1.59 5.52", "Re -1.38 0.79 7.70", "Re -1.38 -0.79 1.00 held", "Re 0.00 3.18 3.23 held", "Re -1.40 3.98 5.55", "Re -4.12 0.79 7.56", "O -1.49 0.58 9.83", "C -2.14 -0.35 10.41", "O -2.61 -1.39 9.82", "C -2.46 -0.20 11.88", "C -1.47 0.63 12.69", "C -1.96 0.85 14.12", "C -0.99 1.63 15.00", "H -2.60 -1.20 12.31", "H -3.46 0.29 11.91", "H -0.48 0.13 12.70", "H -1.32 1.60 12.19", "H -2.94 1.37 14.09", "H -2.16 -0.14 14.59", "H -1.39 1.77 16.02", "H -0.02 1.12 15.08", "H -0.79 2.63 14.58"]}, "run_times": ["rev-vdW-DF2 relaxation of a molecule in VASP, with the learned potential PET-MAD-S choosing the steps, 2 runs (17 atoms): 191 to 204 s each on 32 vCPUs (AMD EPYC).", "single points of a molecule in VASP, in rev-vdW-DF2, optB88-vdW, BEEF-vdW (17 atoms): 233 s on 32 vCPUs (AMD EPYC).", "single points of a molecule in VASP, in r²SCAN+rVV10 (17 atoms): 247 s on 32 vCPUs (Intel Xeon).", "rev-vdW-DF2 relaxation of a molecule in VASP, with the learned potential PET-MAD-S choosing the steps (2 atoms): 160 s on 8 vCPUs (AMD EPYC).", "single points of a molecule in VASP, in rev-vdW-DF2, optB88-vdW, BEEF-vdW (2 atoms): 206 s on 8 vCPUs (AMD EPYC).", "single points of a molecule in VASP, in r²SCAN+rVV10 (2 atoms): 183 s on 8 vCPUs (AMD EPYC).", "search over packings with the learned potential PET-MAD-S and D3, 12 runs (22 to 32 atoms): 79 to 253 s each on 16 vCPUs (AMD EPYC, Intel Xeon).", "rev-vdW-DF2 relaxation in VASP, with the learned potential PET-MAD-S choosing the steps, 14 runs (12 to 32 atoms): 451 to 3,623 s each on 16 vCPUs (AMD EPYC, Intel Xeon).", "single points in VASP, in rev-vdW-DF2, optB88-vdW, BEEF-vdW, 8 runs (12 to 32 atoms): 1,670 to 4,314 s each on 16 vCPUs (AMD EPYC, Intel Xeon).", "single points in VASP, in r²SCAN+rVV10, 6 runs (12 to 60 atoms): 1,976 to 5,389 s each on 32 vCPUs (AMD EPYC, Intel Xeon).", "single points in VASP, in rev-vdW-DF2, with spin, 2 runs (28 to 32 atoms): 821 to 1,009 s each on 16 vCPUs (AMD EPYC).", "search over packings with the learned potential PET-MAD-S and D3, 6 runs (48 to 60 atoms): 260 to 382 s each on 32 vCPUs (AMD EPYC, Intel Xeon).", "rev-vdW-DF2 relaxation in VASP, with the learned potential PET-MAD-S choosing the steps, 3 runs (60 atoms): 1,847 to 6,080 s each on 32 vCPUs (AMD EPYC, Intel Xeon).", "single points in VASP, in rev-vdW-DF2, optB88-vdW, BEEF-vdW, 2 runs (60 atoms): 3,357 to 7,912 s each on 32 vCPUs (AMD EPYC, Intel Xeon).", "single points in VASP, in rev-vdW-DF2, with spin (60 atoms): 1,448 s on 32 vCPUs (Intel Xeon)."]}